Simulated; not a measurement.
{"series": "Wet etching by HF₂⁻, with no further water molecules: M(OH)₂ with two M′H₃ groups, one of which leaves", "what_changes": "the elements M and M′", "about": "These values are gathered from the members' own records, and the series may have further members that aren't given here. A pair of members is compared in the methods that have both. The methods disagree on it if two put it in opposite orders, each by more than any stated margin, and it's otherwise too close to tell if one is within that margin. Signs are counted likewise. A percentage is null where the mean size is within the margin. Agreement between methods doesn't show that they're right.", "quantities": [{"quantity": "the free-energy barrier at 25 °C, in kJ/mol, as the largest rise from the separate reactants, their complex or an intermediate", "methods_and_checks": ["Each cluster is a free molecule, whose name gives the bond that breaks after a dash, or as atoms 1 and 2 of its SMILES, and one step's rate isn't a film's etch rate. The functionals' values are def2-TZVPD single points by PySCF 2.15.1, in SMD water unless another continuum is named, on B3LYP-D4's structures, which a learned potential proposed, and with B3LYP-D4's vibrations. Any CCSD(T) is Psi4 1.11's DLPNO, with MP2's correction to the basis limit and ωB97M-V's solvation. The separate reactants are the cluster alone, and the etchant with its waters, each at 1 mol/L but for water, which is pure. Every method's barrier is along the path whose top is the lowest found by ωB97M-V, though it may start from a minimum beside that path, and every method's highest free energy is on that same path, which needn't be the lowest by the other methods. These calculations missed their check against measurements. ωB97M-V's barriers are 13 kJ/mol (17%) off on average for molecules in water, and order 49 of 53 clearly different pairs rightly, but its differences are about as far off as the measured ones are large. Against films' etch rates it's 27 kJ/mol (30%) off for Si, Ge and their compounds, and 44 (54%) too low for metals' oxides. It orders only 24 of 35 clear pairs of films rightly, and wrongly makes nitride faster than silica in dilute HF, and Ge slower than Si in H₂O₂.", "The continuum alone hydrates a small ion too weakly, so with few waters the separate reactants lie too high, by tens of kJ/mol where there are none, and the levels above them are too low. The barrier can still be much higher, with so little water to carry a proton or hydrate the group that leaves."], "members": [{"member": "Si(SiH₃)(OH)₂–SiH₃", "note": "Associative.", "ωB97M-V": 33.4, "PBE0-D3(BJ)": 44.1, "r²SCAN-D4": 45.0, "LC-ωPBE-D3(BJ)": 56.5, "CCSD(T)": 34.7, "ωB97M-V in C-PCM": 30.5}, {"member": "Si(GeH₃)(OH)₂–GeH₃", "note": "Associative.", "ωB97M-V": 35.3, "PBE0-D3(BJ)": 45.1, "r²SCAN-D4": 43.1, "LC-ωPBE-D3(BJ)": 43.6, "CCSD(T)": 39.6, "ωB97M-V in C-PCM": 36.8}, {"member": "Ge(SiH₃)(OH)₂–SiH₃", "note": "Associative.", "ωB97M-V": 115.9, "PBE0-D3(BJ)": 120.0, "r²SCAN-D4": 117.7, "LC-ωPBE-D3(BJ)": 136.6, "CCSD(T)": 122.6, "ωB97M-V in C-PCM": 112.0}, {"member": "Ge(GeH₃)(OH)₂–GeH₃", "note": "Associative. Its record lists a doubt.", "ωB97M-V": 101.6, "PBE0-D3(BJ)": 103.3, "r²SCAN-D4": 96.4, "LC-ωPBE-D3(BJ)": 120.6, "ωB97M-V in C-PCM": 95.5}], "agreement": {"margin": 4.0, "all methods": {"on_each_member's_sign": {"agree": 4, "disagree": 0}, "on_each_pair's_order": {"agree": 5, "disagree": 1}}, "PBE0-D3(BJ) against ωB97M-V": {"on_each_member's_sign": {"agree": 4, "disagree": 0}, "on_each_pair's_order": {"agree": 5, "disagree": 0, "too_close_to_tell": 1}, "mean_difference": 6.58, "mean_absolute_difference_as_percent_of_the_mean_size": 9.2, "mean_absolute_difference_in_changes_between_members_as_percent_of_their_mean_size": 10.4}, "r²SCAN-D4 against ωB97M-V": {"on_each_member's_sign": {"agree": 4, "disagree": 0}, "on_each_pair's_order": {"agree": 5, "disagree": 0, "too_close_to_tell": 1}, "mean_difference": 4.0, "mean_absolute_difference_as_percent_of_the_mean_size": 9.2, "mean_absolute_difference_in_changes_between_members_as_percent_of_their_mean_size": 18.0}, "LC-ωPBE-D3(BJ) against ωB97M-V": {"on_each_member's_sign": {"agree": 4, "disagree": 0}, "on_each_pair's_order": {"agree": 5, "disagree": 0, "too_close_to_tell": 1}, "mean_difference": 17.8, "mean_absolute_difference_as_percent_of_the_mean_size": 24.8, "mean_absolute_difference_in_changes_between_members_as_percent_of_their_mean_size": 14.7}, "ωB97M-V in C-PCM against ωB97M-V": {"on_each_member's_sign": {"agree": 4, "disagree": 0}, "on_each_pair's_order": {"agree": 5, "disagree": 0, "too_close_to_tell": 1}, "mean_difference": -2.85, "mean_absolute_difference_as_percent_of_the_mean_size": 5.0, "mean_absolute_difference_in_changes_between_members_as_percent_of_their_mean_size": 7.6}, "CCSD(T) against ωB97M-V": {"on_each_member's_sign": {"agree": 3, "disagree": 0}, "on_each_pair's_order": {"agree": 2, "disagree": 0, "too_close_to_tell": 1}, "mean_difference": 4.1, "mean_absolute_difference_as_percent_of_the_mean_size": 6.7, "mean_absolute_difference_in_changes_between_members_as_percent_of_their_mean_size": 6.5}}}, {"quantity": "the path's highest free energy above the separate reactants at 25 °C, in kJ/mol", "methods_and_checks": ["Each cluster is a free molecule, whose name gives the bond that breaks after a dash, or as atoms 1 and 2 of its SMILES, and one step's rate isn't a film's etch rate. The functionals' values are def2-TZVPD single points by PySCF 2.15.1, in SMD water unless another continuum is named, on B3LYP-D4's structures, which a learned potential proposed, and with B3LYP-D4's vibrations. Any CCSD(T) is Psi4 1.11's DLPNO, with MP2's correction to the basis limit and ωB97M-V's solvation. The separate reactants are the cluster alone, and the etchant with its waters, each at 1 mol/L but for water, which is pure. Every method's barrier is along the path whose top is the lowest found by ωB97M-V, though it may start from a minimum beside that path, and every method's highest free energy is on that same path, which needn't be the lowest by the other methods. These calculations missed their check against measurements. ωB97M-V's barriers are 13 kJ/mol (17%) off on average for molecules in water, and order 49 of 53 clearly different pairs rightly, but its differences are about as far off as the measured ones are large. Against films' etch rates it's 27 kJ/mol (30%) off for Si, Ge and their compounds, and 44 (54%) too low for metals' oxides. It orders only 24 of 35 clear pairs of films rightly, and wrongly makes nitride faster than silica in dilute HF, and Ge slower than Si in H₂O₂.", "The continuum alone hydrates a small ion too weakly, so with few waters the separate reactants lie too high, by tens of kJ/mol where there are none, and the levels above them are too low. The barrier can still be much higher, with so little water to carry a proton or hydrate the group that leaves."], "members": [{"member": "Si(SiH₃)(OH)₂–SiH₃", "ωB97M-V": 29.3, "PBE0-D3(BJ)": 39.3, "r²SCAN-D4": 32.8, "LC-ωPBE-D3(BJ)": 56.5, "CCSD(T)": 31.4, "ωB97M-V in C-PCM": 26.9}, {"member": "Si(GeH₃)(OH)₂–GeH₃", "ωB97M-V": 32.0, "PBE0-D3(BJ)": 41.2, "r²SCAN-D4": 31.7, "LC-ωPBE-D3(BJ)": 43.6, "CCSD(T)": 36.2, "ωB97M-V in C-PCM": 32.4}, {"member": "Ge(SiH₃)(OH)₂–SiH₃", "ωB97M-V": 115.9, "PBE0-D3(BJ)": 120.0, "r²SCAN-D4": 113.4, "LC-ωPBE-D3(BJ)": 136.6, "CCSD(T)": 122.6, "ωB97M-V in C-PCM": 112.0}, {"member": "Ge(GeH₃)(OH)₂–GeH₃", "ωB97M-V": 101.6, "PBE0-D3(BJ)": 103.3, "r²SCAN-D4": 93.5, "LC-ωPBE-D3(BJ)": 120.6, "ωB97M-V in C-PCM": 95.5}], "agreement": {"margin": 4.0, "all methods": {"on_each_member's_sign": {"agree": 4, "disagree": 0}, "on_each_pair's_order": {"agree": 5, "disagree": 1}}, "PBE0-D3(BJ) against ωB97M-V": {"on_each_member's_sign": {"agree": 4, "disagree": 0}, "on_each_pair's_order": {"agree": 5, "disagree": 0, "too_close_to_tell": 1}, "mean_difference": 6.25, "mean_absolute_difference_as_percent_of_the_mean_size": 9.0, "mean_absolute_difference_in_changes_between_members_as_percent_of_their_mean_size": 9.1}, "r²SCAN-D4 against ωB97M-V": {"on_each_member's_sign": {"agree": 4, "disagree": 0}, "on_each_pair's_order": {"agree": 5, "disagree": 0, "too_close_to_tell": 1}, "mean_difference": -1.85, "mean_absolute_difference_as_percent_of_the_mean_size": 5.2, "mean_absolute_difference_in_changes_between_members_as_percent_of_their_mean_size": 11.2}, "LC-ωPBE-D3(BJ) against ωB97M-V": {"on_each_member's_sign": {"agree": 4, "disagree": 0}, "on_each_pair's_order": {"agree": 5, "disagree": 0, "too_close_to_tell": 1}, "mean_difference": 19.6, "mean_absolute_difference_as_percent_of_the_mean_size": 28.2, "mean_absolute_difference_in_changes_between_members_as_percent_of_their_mean_size": 14.7}, "ωB97M-V in C-PCM against ωB97M-V": {"on_each_member's_sign": {"agree": 4, "disagree": 0}, "on_each_pair's_order": {"agree": 5, "disagree": 0, "too_close_to_tell": 1}, "mean_difference": -3.0, "mean_absolute_difference_as_percent_of_the_mean_size": 4.6, "mean_absolute_difference_in_changes_between_members_as_percent_of_their_mean_size": 6.4}, "CCSD(T) against ωB97M-V": {"on_each_member's_sign": {"agree": 3, "disagree": 0}, "on_each_pair's_order": {"agree": 2, "disagree": 0, "too_close_to_tell": 1}, "mean_difference": 4.33, "mean_absolute_difference_as_percent_of_the_mean_size": 7.3, "mean_absolute_difference_in_changes_between_members_as_percent_of_their_mean_size": 5.3}}}]}